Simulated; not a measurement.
{"formula": "V3WSe8", "space_group": "Cm", "property": "phonon spectrum", "method": {"name": "harmonic phonons by finite displacements in r²SCAN+rVV10", "program": "The DFT code for the forces and phonopy 4.13 for the dynamical matrices, with our own scripts for the force constants, their interpolation and the sums", "known_error": "In our tests on crystals that r²SCAN makes magnetic metals, the highest optical frequency at Γ, without any longitudinal shift, was typically 4% from the measured one and at worst 19% (12 crystals), but it gave a stable ferromagnet (hcp Co) a large imaginary mode in two programs. Those tests had phonopy's usual interpolation, and not this one, which hasn't been tested against measurement. It's least sure for the softest sound waves, which it can make too stiff or too soft, and so for the displacements, above all in layers, chains or molecules."}, "notes": ["The force constants are from frozen waves at 6 distinct wavevectors, on a superlattice that is at least 6 Å across. The softest waves were calculated again with more k-points.", "The electrons are smeared by 0.15 eV, which weakens any anomaly that comes from the Fermi surface.", "The sums over the modes are given whether or not the crystal survives to each temperature, and leave out anharmonicity, thermal expansion, the electrons' part and the spins' part.", "The k-points can move a metal's low modes far: in our tests a denser mesh raised one by half in one metal, and made a large imaginary one real in another.", "The spectrum is that of this magnetic state, and weak moments that the real metal lacks could hide an instability.", "An instability that the Fermi surface causes between the calculated wavevectors could be missed, as could a weak one to a uniform strain.", "The Debye temperature is that of a Debye spectrum with the same mean frequency, and can lie far from the usual one, which rests on the sound waves.", "Wavevectors q are in the reciprocal axes of the conventional cell.", "The values leave out spin–orbit coupling.", "The remaining notes are on the crystal's structure and ground state.", "r²SCAN+rVV10 can choose the wrong magnetic order, or give one to a crystal that really has none."], "caution": "Some of these results are doubtful; see the notes after them.", "values": {"has_imaginary_modes": false, "highest_frequency_cm-1": 354, "optical_frequencies_at_gamma_cm-1": [58, 69, 70, 80, 109, 109, 117, 133, 136, 137, 144, 156, 158, 165, 172, 174, 191, 198, 204, 214, 221, 243, 255, 258, 277, 286, 290, 294, 296, 299, 318, 325, 353], "frequencies_at_zone_boundary_cm-1": {"q = (1, 0, 0)": [23, 23, 42, 60, 71, 74, 85, 103, 113, 123, 131, 133, 135, 142, 153, 155, 168, 171, 174, 189, 197, 206, 211, 221, 238, 253, 258, 277, 286, 290, 296, 296, 298, 317, 327, 354], "q = (0, 0, 1/2)": [24, 28, 36, 45, 60, 76, 94, 94, 105, 106, 132, 134, 143, 144, 154, 156, 169, 174, 178, 188, 198, 205, 216, 221, 240, 255, 259, 277, 286, 287, 289, 297, 300, 318, 331, 352], "q = (1, 0, 1/2)": [39, 42, 43, 52, 61, 77, 97, 98, 109, 110, 128, 131, 141, 143, 154, 155, 165, 171, 181, 188, 197, 208, 213, 221, 237, 252, 260, 277, 286, 288, 289, 297, 300, 317, 333, 353], "q = (1/2, 1/2, 0)": [101, 105, 107, 115, 117, 125, 126, 127, 136, 148, 154, 157, 164, 166, 172, 176, 181, 183, 186, 192, 198, 198, 204, 220, 232, 242, 248, 269, 272, 280, 284, 292, 296, 312, 320, 324], "q = (1/2, 1/2, 1/2)": [103, 108, 110, 114, 120, 121, 122, 124, 136, 149, 159, 160, 162, 165, 169, 171, 181, 184, 189, 192, 196, 198, 203, 220, 233, 243, 248, 268, 273, 282, 284, 291, 296, 311, 321, 324]}, "dispersion_cm-1": {"(ζ, 0, 0)": {"ζ = 0": [0, 0, 0, 58, 69, 70, 80, 109, 109, 117, 133, 136, 137, 144, 156, 158, 165, 172, 173, 191, 198, 204, 214, 221, 243, 255, 258, 277, 287, 290, 294, 296, 299, 318, 325, 353], "ζ = 1/2*": [16, 17, 30, 59, 70, 72, 83, 106, 111, 120, 132, 134, 136, 143, 155, 156, 166, 172, 173, 190, 198, 205, 212, 221, 241, 254, 258, 277, 286, 290, 295, 296, 299, 317, 326, 354], "ζ = 1": [23, 23, 42, 60, 71, 74, 85, 103, 113, 123, 131, 133, 135, 142, 153, 155, 168, 171, 174, 189, 197, 206, 211, 221, 238, 253, 258, 277, 286, 290, 296, 296, 298, 317, 327, 354]}, "(0, ζ, 0)": {"ζ = 0": [0, 0, 0, 58, 69, 70, 80, 109, 109, 117, 133, 136, 137, 144, 156, 158, 165, 172, 173, 191, 198, 204, 214, 221, 243, 255, 258, 277, 287, 290, 294, 296, 299, 318, 325, 353], "ζ = 1/2*": [101, 105, 106, 116, 117, 125, 126, 127, 136, 148, 154, 157, 164, 166, 171, 176, 181, 183, 186, 192, 198, 199, 204, 220, 232, 242, 248, 269, 272, 280, 284, 292, 296, 312, 320, 324], "ζ = 1": [23, 23, 42, 60, 71, 74, 85, 103, 113, 123, 131, 133, 135, 142, 153, 155, 168, 171, 174, 189, 197, 206, 211, 221, 238, 253, 258, 277, 286, 290, 296, 296, 298, 317, 327, 354]}, "(0, 0, ζ)": {"ζ = 0": [0, 0, 0, 58, 69, 70, 80, 109, 109, 117, 133, 136, 137, 144, 156, 158, 165, 172, 173, 191, 198, 204, 214, 221, 243, 255, 258, 277, 287, 290, 294, 296, 299, 318, 325, 353], "ζ = 1/4*": [11, 21, 34, 43, 59, 83, 88, 96, 108, 113, 134, 134, 139, 144, 156, 159, 164, 173, 176, 189, 198, 205, 215, 221, 242, 255, 259, 277, 286, 290, 290, 297, 300, 318, 328, 352], "ζ = 1/2": [24, 28, 36, 45, 60, 76, 94, 94, 105, 106, 132, 134, 143, 144, 154, 156, 169, 174, 178, 188, 198, 205, 216, 221, 240, 255, 259, 277, 286, 287, 289, 297, 300, 318, 331, 352]}}, "density_of_states": {"bin_width_cm-1": 20, "percent_of_modes": [0, 1, 2, 3, 5, 8, 9, 10, 9, 11, 6, 2, 7, 3, 11, 8, 3, 1]}, "mean_frequency_cm-1": 191, "mean_frequency_by_element_cm-1": {"V": 258, "W": 148, "Se": 172}, "debye_temperature_of_the_mean_frequency_K": 367, "widest_gap_cm-1": 11, "branch_groups": [{"branches": 24, "range_cm-1": [0, 221], "kinetic_energy_percent": {"Se": 83}}, {"branches": 3, "range_cm-1": [232, 260], "kinetic_energy_percent": {"Se": 67, "W": 28}}, {"branches": 9, "range_cm-1": [266, 354], "kinetic_energy_percent": {"V": 76, "Se": 24}}], "zero_point_energy_meV_per_atom": 35.6, "vibrational_free_energy_meV_per_atom": {"50 K": 35, "100 K": 32, "200 K": 16, "298 K": -11, "600 K": -136, "1000 K": -360}, "vibrational_entropy_J_per_K_mol_atoms": {"50 K": 2.6, "100 K": 9.3, "200 K": 21.8, "298 K": 30.6, "600 K": 47.3, "1000 K": 59.9}, "isochoric_heat_capacity_J_per_K_mol_atoms": {"50 K": 5.6, "100 K": 14.1, "200 K": 21.0, "298 K": 23.0, "600 K": 24.4, "1000 K": 24.8}, "isochoric_specific_heat_at_298_K_J_per_g_K": 0.285, "mean_on_site_force_constant_N_per_m": {"V": 219, "W": 302, "Se": 155}, "rms_displacement_along_one_axis_at_298_K_Å": {"V": 0.081, "W": 0.076, "Se": 0.084}, "rms_displacement_along_one_axis_at_0_K_Å": {"V": 0.041, "W": 0.03, "Se": 0.039}, "rms_displacement_by_axis_at_298_K_Å": {"V": {"a": 0.096, "b": 0.072, "c": 0.072}, "W": {"a": 0.086, "b": 0.071, "c": 0.069}, "Se": {"a": 0.091, "b": 0.081, "c": 0.081}}}, "structure": {"cell": {"a": 12.991, "b": 3.32, "c": 11.542, "beta": 98.62}, "sites": [["V", "2a", 0, 0, 0], ["V", "2a", 0.0006, 0, 0.5057], ["V", "2a", 0.5, 0, 0.2512], ["W", "2a", 0.5004, 0, 0.7443], ["Se", "2a", 0.1225, 0, 0.3556], ["Se", "2a", 0.1263, 0, 0.8549], ["Se", "2a", 0.3736, 0, 0.5577], ["Se", "2a", 0.3769, 0, 0.0639], ["Se", "2a", 0.6234, 0, 0.1054], ["Se", "2a", 0.6279, 0, 0.601], ["Se", "2a", 0.8743, 0, 0.8119], ["Se", "2a", 0.878, 0, 0.3147]], "relaxed_in": "r²SCAN+rVV10", "starting_structure": "a guess, made by putting other elements into another crystal's structure, and relaxing or resizing it with learned potentials"}, "ground_state": {"method": "r²SCAN+rVV10", "program": "dft", "energy_above_hull_meV_per_atom": 21, "magnetic_order": "antiferromagnetic"}, "notes_on_the_results": {"notes": ["For the interpolation, each force constant is shared among its pair's periodic images, with weights that fall as the seventh power of their distance, and the shares are then adjusted to meet Born and Huang's conditions of rotational invariance and zero stress. That leaves the modes at the superlattice's own wavevectors as they were calculated.", "The zone's boundary is listed only where a wave doubles the cell. The softest mode there has 65% of its kinetic energy on Se, 20% on W and 16% on V, and moves the atoms mostly along b.", "The displacements are rough, since they rest on long waves that slide layers, chains or molecules past one another.", "It's calculated as a metal, without LO–TO splitting, so if the real crystal has a gap, the top of each band of modes may be too low.", "The forces are those of its calculated antiferromagnetic order at 0 K.", "The dispersion's lines are in the reciprocal axes of the conventional cell, and run from Γ up to the wave that doubles the primitive cell. A point with * is interpolated, which is least sure for the lowest branches, and can make a real mode imaginary, or an imaginary one real. On a superlattice under 10 Å across, a low mode with * can be off by half or more, as one was in our test of HfVGe.", "The remaining notes are on the crystal's structure and ground state.", "Calculated moments can open a gap as narrow as this crystal's in one that is really a metal, as r²SCAN's do in TaSe₂, though a real gap may also be wider."]}, "run_times": {"this_property": ["r²SCAN+rVV10 single point, 242 runs (spin-polarised): from 50 s (24 atoms, 160 k-points) to 11 min (48 atoms, 156 k-points) on 16 vCPUs, summing to 14 h.", "phonopy, phonon spectrum and thermal properties from given force constants (12 atoms): 2 s on 4 vCPUs (AMD EPYC).", "phonopy, phonon spectrum and thermal properties from given force constants (12 atoms): 4 s on 1 vCPU (Intel Xeon).", "phonopy, phonon density of states from given force constants (12 atoms): 1 s on 1 vCPU (Intel Xeon).", "phonopy, phonon dispersion from given force constants (12 atoms): 1 s on 1 vCPU (Intel Xeon).", "Together these used 224 vCPU-hours."]}}